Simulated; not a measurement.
{"property": "ideal tensile strength", "host": "HfB2", "host_structure": "AlB2-type", "load": "tension along [2 -1 -1 0]", "series": ["Ideal strengths of AlB2-type HfB2", "The ideal strength of AlB2-type crystals in tension along [2 -1 -1 0]"], "definition": "The crystal is stretched along [2 -1 -1 0], which is z, with its atoms and the other five stresses relaxed. The x axis is along [0 0 0 1]. The ideal strength is the first peak of the true stress against the engineering strain, along a path that keeps the cell's periodicity and the symmetry that the load leaves. It is an upper bound for a crystal with no defects, and real ones usually fail far below it.", "method": "r²SCAN, PBEsol and RPBE each relaxed the crystal and followed its own path, in VASP 6.6.1 (a patched build), in a cell of 3 atoms with 6,859 k-points and Methfessel–Paxton smearing of 0.2 eV. All values are from plane waves to 600 eV and the PAW datasets Hf_sv_GW and B_GW. Stresses were corrected for the basis's Pulay stress. An optimiser of ours relaxed whatever the load's symmetry leaves free, until what was left should change the stress by about 1% or 0.02 GPa, though a point, even the peak, can be some 6% high where the crystal is about to give way. The highest point was then nudged, within that symmetry, and relaxed again more tightly. A fall of under 2% or 0.12 GPa isn't counted as a peak. The peak is the highest calculated point, so its strain can be off by half a step, and its stress can be about 2% low. The runs had no spin, and at the highest stress a start from parallel moments found no lower state. r²SCAN's path was tested near its highest stress, and further back if it was unstable there. The test took the phonons by finite displacements (Phonopy), at the 8 wavevectors of a supercell of 24 atoms with 256 k-points, and long waves in every direction from the elastic constants under that stress. It misses instabilities at other wavevectors, and any that has healed by that strain. Wavevectors are in the conventional cell's reciprocal vectors. A long wave's stiffness isn't given where a phonon at Γ is imaginary. There is no spin–orbit coupling, zero-point motion or temperature.", "known_errors": "On the cases calculated so far, the main method missed its check against published measurements, most of them taken from abstracts or at second hand: the limit in tension should be at least the strength of the best whiskers, nanowires and sheets, and was 2.4 times that at the median of 31 axes. But it was over 10% below in 5, mostly fcc metals along [1 1 0], whose measurements are themselves doubtful. Over all, the order was right in 84% of the pairs whose measurements differ by over 30%. In a sample of cases, a finer k-mesh with less smearing moved most peaks by under 1%, but several metals' by up to 7%. Where a curve pauses, the mesh can also decide whether that pause counts as the first peak, and so change the value severalfold. Single points in a second code, our DFT code, on the same structures gave most peak stresses within 2%, and all over 1 GPa within 6%. A metal's first slope is less certain than its peak. ", "peak_stress_GPa": {"r2SCAN": 63.1, "PBEsol": 65.1, "RPBE": 57.5}, "agreement": "The methods span 7.6 GPa, or 12% of their mean size.", "strain_at_the_peak_percent": {"r2SCAN": 25.0, "PBEsol": 27.5, "RPBE": 25.0}, "how_the_path_ends": {"r2SCAN, PBEsol and RPBE": "The stress passes through a smooth peak."}, "earlier_instability": "In r²SCAN the path becomes unstable at very roughly 10.9% strain and 45.5 GPa, which is 72% of its highest stress, by a long elastic wave that runs along about (0, -1, 0) in x, y and z and moves the atoms along (0, 0, 1). The tests place it only between 43.2 and 49.8 GPa. Beyond that the crystal would leave this path. It may fail there, or turn into a less symmetric form that carries more, which wasn't followed.", "peak_stress_over_modulus_under_this_load_r2SCAN": 0.108, "unstrained_crystal": {"space_group": "P6/mmm (191)", "conventional_cell_to_which_the_indices_refer": {"r2SCAN": {"a_ang": 3.136, "c_ang": 3.482, "gamma": 120.0}, "PBEsol": {"a_ang": 3.129, "c_ang": 3.454, "gamma": 120.0}, "RPBE": {"a_ang": 3.163, "c_ang": 3.513, "gamma": 120.0}}, "modulus_under_this_load_from_the_elastic_constants_r2SCAN_GPa": 586, "the_same_from_a_parabola_through_the_path's_first_three_points_r2SCAN_GPa": 587, "structure_r2SCAN": {"cell_ang": [[0.0, 0.0, 3.136], [0.0, -2.716, -1.568], [3.482, 0.0, 0.0]], "atoms_ang": ["Hf 0.000 0.000 0.000", "B 1.741 -1.811 0.000", "B 1.741 -0.905 1.568"]}}, "path_r2SCAN": {"columns": ["strain_percent", "stress_GPa", "energy_meV_per_atom", "volume_change_percent", "strain_along_x_percent", "strain_along_y_percent", "the_B–B_bond_that_stretches_most_ang"], "rows": ["0.0 | 0.0 | 0.0 | 0.0 | 0.0 | 0.0 | 1.811", "1.0 | 5.71 | 1.8 | 0.7 | -0.3 | 0.0 | 1.825", "2.5 | 13.6 | 10.7 | 1.7 | -0.6 | -0.1 | 1.846", "5.0 | 25.3 | 40.6 | 3.5 | -1.2 | -0.3 | 1.883", "7.5 | 35.1 | 86.7 | 5.3 | -1.7 | -0.3 | 1.921", "10.0 | 43.2 | 145.8 | 7.1 | -2.4 | -0.3 | 1.961", "12.5 | 49.8 | 215.7 | 8.8 | -3.0 | -0.3 | 2.001", "15.0 | 55.0 | 294.0 | 10.7 | -3.3 | -0.4 | 2.037", "17.5 | 58.8 | 378.5 | 12.6 | -3.7 | -0.5 | 2.073", "20.0 | 61.4 | 467.1 | 14.3 | -4.0 | -0.7 | 2.11", "22.5 | 62.7 | 558.3 | 16.3 | -4.2 | -0.9 | 2.148", "25.0 | 63.1 | 650.3 | 18.0 | -4.5 | -1.1 | 2.182", "27.5 | 62.7 | 741.8 | 19.9 | -4.7 | -1.3 | 2.219", "30.0 | 61.9 | 832.1 | 21.8 | -4.8 | -1.6 | 2.253", "32.5 | 60.2 | 920.3 | 23.8 | -4.7 | -1.9 | 2.288"]}, "tests_of_stability_r2SCAN": {"columns": ["strain_percent", "lowest_phonon", "stiffness_of_the_softest_long_wave_GPa"], "rows": ["7.5 | 3.98 THz at q = (0, 0, 0.5) | 153.4", "10.0 | 3.71 THz at q = (0, 0, 0.5) | 74.6", "12.5 | 3.01 THz at q = (0, 0.5, 0) | -141.3", "20.0 | 10.12i THz at q = (0, 0.5, 0) | –"]}, "path_PBEsol_strain_percent_and_stress_GPa": "0.0 0.0; 1.0 5.67; 2.5 13.6; 5.0 25.3; 7.5 35.2; 10.0 43.5; 12.5 50.3; 15.0 55.8; 17.5 59.8; 20.0 62.8; 22.5 64.5; 25.0 65.0; 27.5 65.1; 30.0 64.6; 32.5 63.3", "path_RPBE_strain_percent_and_stress_GPa": "0.0 0.0; 1.0 5.27; 2.5 12.6; 5.0 23.4; 7.5 32.4; 10.0 39.8; 12.5 45.9; 15.0 50.7; 17.5 53.9; 20.0 56.2; 22.5 57.3; 25.0 57.5; 27.5 57.2; 30.0 56.4; 32.5 54.9", "at_the_highest_stress_r2SCAN": {"space_group": "Cmmm (65)", "stresses_xx_yy_zz_yz_xz_xy_GPa_tension_positive": [-0.04, -0.11, 63.1, 0.0, 0.0, 0.0], "bonds_in_the_cell_with_their_lengths_unstrained_and_here_ang": ["2 B–B: 1.81 to 2.18", "8 Hf–B: 2.51 to 2.71", "4 Hf–B: 2.51 to 2.47", "1 B–B: 1.81 to 1.73"], "structure": {"cell_ang": [[0.0, 0.0, 3.92], [0.0, -2.686, -1.96], [3.326, 0.0, 0.0]], "atoms_ang": ["Hf 0.000 0.000 0.000", "B 1.663 -1.823 0.000", "B 1.663 -0.863 1.960"]}}, "run_times": ["r²SCAN relaxation of the crystal, in VASP (3 atoms): 289 s on 16 vCPUs (AMD EPYC).", "r²SCAN relaxations along the path, in VASP, 2 runs (3 atoms): 283 to 1,209 s each on 16 vCPUs (AMD EPYC).", "r²SCAN single point at the peak, and a trial of moments, in VASP (3 atoms): 259 s on 16 vCPUs (AMD EPYC).", "r²SCAN phonons and stiffness of the unstrained crystal, in VASP (24 atoms): 885 s on 32 vCPUs (AMD EPYC).", "r²SCAN phonons and stiffness of the strained crystal, in VASP, 4 runs (24 atoms): 1,054 to 1,590 s each on 32 vCPUs (AMD EPYC, Intel Xeon).", "PBEsol relaxation of the crystal, in VASP (3 atoms): 40 s on 16 vCPUs (AMD EPYC).", "PBEsol relaxations along the path, in VASP (3 atoms): 725 s on 16 vCPUs (AMD EPYC).", "RPBE relaxation of the crystal, in VASP (3 atoms): 40 s on 16 vCPUs (AMD EPYC).", "RPBE relaxations along the path, in VASP (3 atoms): 694 s on 16 vCPUs (AMD EPYC)."]}